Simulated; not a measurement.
{"material": "Pbam PbZrO₃(011) on Pmc2₁ ScAlN₂(100) [wurtzite (11-20)]", "family": "junctions of semiconductors and insulators", "design": {"substrate": "ScAlN2", "film": "PbZrO3", "fit": 1}, "method": "One abrupt interface between two stoichiometric slabs in vacuum, at 0 K, with the film strained to the substrate. Indices are on the axes of each space group's standard setting. Each crystal was relaxed beforehand in r²SCAN+rVV10 in VASP. The learned potential PET-MAD ranked its faces and endings, and with D3 chose the arrangement, and but for magnetic metals and some other magnets set the film's thinning and inner displacements and each slab's far face, which DFT holds as they are. r²SCAN+rVV10 in our DFT code (PAW, 480 eV, dipole correction) relaxed up to 6 Å on each side of the interface, and the same atoms of each slab alone, for up to three pairs of endings. The values are those of the pair with the highest work of separation less the cost of its two cuts, which is the potential's less what the bare slabs gain in DFT. Band edges are those of the unstrained bulk crystals in HSE06, plus any spin–orbit shift from r²SCAN in VASP, lined up by the atoms' potentials in each slab's middle, and followed to the interface along any field there.", "check_against_measurements": {"summary": "The valence offsets were compared with published measurements on 103 pairs, whatever face was measured, and the conduction offsets on 40, many of them derived from measured gaps. They were 0.91 and 0.93 eV off (root mean square). Half of the valence offsets were within 0.38 eV, but 19 missed by over 1 eV, and the worst by 3.9 eV. Sorted afterwards, those with a face that is said to be made neutral by a partly filled plane, or with a warning of a field, did no better than predicting no change, and those with a gap of over 6 eV were about 1.2 eV off. The work and the dipole are unchecked. About a fifth of the library was added after this comparison: most of its magnets, ordered alloys and semimetals, every crystal of over 24 atoms, and those with Pr, Nd or a noble gas.", "properties": {"valence offset": {"bar": "missed, with a mean error in a change of 0.92 eV, against a bar of 0.35 and 1.76 for predicting no change", "least_change_taken_as_resolved": "0.95 eV"}, "conduction offset": {"bar": "missed, with a mean error in a change of 0.70 eV, against a bar of 0.35 and 1.42 for predicting no change", "least_change_taken_as_resolved": "0.95 eV"}}}, "warnings": ["Under this face, ScAlN₂'s ordered cell has planes with unlike shares of Sc and Al, where a random alloy's are alike. So its bare levels and the values belong to this ordering and ending, and needn't be the alloy's.", "ScAlN₂ is a small ordered cell, which stands for a crystal whose mixed atoms are usually disordered. Its gap and band edges may differ from a random one's by a few tenths of an eV.", "Only those faces of PbZrO₃ that have small cells were tried, so it may have one of lower energy.", "Nothing tests how far the two crystals would react in time, or whether this interface could be grown. Other faces, endings or oxygen contents can give very different values."], "caution": "Some of these results are doubtful; see the notes after them.", "substrate": {"formula": "ScAlN2", "space_group": "Pmc2_1", "lattice_lengths_A": [3.322, 5.916, 4.934], "face": "(100)", "cells_in_the_ending": 1, "outer_planes_before_relaxing": "Sc₂N₂, Al₂N₂ at 1.7 Å", "on_the_relaxed_bare_face": "each element's outermost atom lies at a depth of 0.0 Å for Sc, 0.1 Å for N and 1.7 Å for Al", "hse06_gap_eV": 4.21, "r2scan_rvv10_gap_without_spin_orbit_coupling_eV": 3.37, "spin_orbit_coupling_included": false, "bare_ionisation_energy_eV": 3.92, "bare_electron_affinity_eV": -0.29}, "film": {"formula": "PbZrO3", "space_group": "Pbam", "lattice_lengths_A": [5.88, 11.804, 8.193], "face": "(011)", "cells_in_the_ending": 1, "outer_planes_before_relaxing": "O, O at 0.4 Å, Pb₂Zr₂O at 1.1 Å, O at 1.4 Å (the cut goes through a plane of O₂, and leaves it partly filled, with O)", "on_the_relaxed_bare_face": "each element's outermost atom lies at a depth of 0.0 Å for O, 0.7 Å for Pb and 1.6 Å for Zr", "note": "The lattice lengths are the unstrained crystal's, and the bare levels the strained film's.", "hse06_gap_eV": 3.53, "r2scan_rvv10_gap_without_spin_orbit_coupling_eV": 3.12, "spin_orbit_coupling_included": true, "bare_ionisation_energy_eV": 6.72, "bare_electron_affinity_eV": 3.19}, "fit": "1 cell of PbZrO₃(011) on 3 of ScAlN₂(100), with [100] along [010], in 87.6 Å² and 264 atoms; the film is strained by +3.0% and +0.6% in the plane and −1.3% along its normal", "values": {"valence_offset_eV": -0.86, "conduction_offset_eV": -1.54, "work_of_separation_J_per_m2": 1.91, "shortest_distance_across_A": 1.96, "interface_dipole_eV": 1.94, "alignment": "staggered (type II), with the lower conduction edge in PbZrO₃ and the higher valence edge in ScAlN₂"}, "standard_errors": {}, "definitions": {"valence_offset_eV": "The film's valence edge less the substrate's.", "conduction_offset_eV": "The film's conduction edge less the substrate's.", "work_of_separation_J_per_m2": "The energy to part the interface into two relaxed slabs, with the film still strained.", "shortest_distance_across_A": "The shortest distance between an atom of the substrate and one of the film.", "interface_dipole_eV": "How far joining raises the film's levels against the substrate's, from where a common vacuum level puts them."}, "search": ["the learned potential PET-MAD, with D3's dispersion, relaxed 32 placings of 2 pairs of endings, and has a work of separation of 1.91 J/m² for this one", "ScAlN₂ ends, before relaxing and in one cell of its face, in Sc₂N₂, Al₂N₂ at 1.7 Å", "PbZrO₃ ends, before relaxing and in one cell of its face, in O, O at 0.4 Å, Pb₂Zr₂O at 1.1 Å, O at 1.4 Å (the cut goes through a plane of O₂, and leaves it partly filled, with O)", "ScAlN₂'s indices are on its ordered cell's axes, and its (100) is the (11-20) face of its parent wurtzite"], "other_endings": ["in the same DFT with ScAlN₂ ending in Al₂N₂, Sc₂N₂ at 1.7 Å, which ranks 0.08 J/m² behind: valence offset −0.29 eV, conduction offset −0.96 eV, dipole −0.40 eV and work of separation 1.83 J/m², with a bare ionisation energy of 6.83 eV for ScAlN₂ and O–Al nearest across (its joined cell's furthest atom, of O, moved 1.09 Å)"], "bonding": "shortest distance across 1.96 Å (O–Sc, the film's atom first); contacts within 1.17 times their covalent radii and 0.7 Å of both atoms' shortest: O–Sc 6.9 per nm² at 1.96–2.23 Å, Zr–N 2.3 per nm² at 2.15–2.24 Å, Pb–N 1.1 per nm² at 2.24 Å", "structure": {"cell_A": [[0.0, 5.916, 0.0], [-14.802, 0.0, 0.0], [0.0, 0.0, 53.76]], "symbols": "Al Al N N Sc Sc N N Al Al N N Sc Sc N N Al Al N N Sc Sc N N Al Al N N Sc Sc N N Al Al N N Sc Sc N N Al Al N N Sc Sc N N Al Al N N Sc Sc N N Al Al N N Sc Sc N N Al Al N N Sc Sc N N Al Al N N Sc Sc N N Al Al N N Sc Sc N N Al Al N N Sc Sc N N Al Al N N Sc Sc N N Al Al N N Sc Sc N N Al Al N N Sc Sc N N Al Al N N Sc Sc N N Al Al N N Sc Sc N N Al Al N N Sc Sc N N O O O Pb Zr Zr Pb O O O O O O Pb Zr Zr Pb O O O O O O Pb Zr Zr Pb O O O O O O Pb Zr Zr Pb O O O O O O Pb Zr Zr Pb O O O O O O Pb Zr Zr Pb O O O O O O Pb Zr Zr Pb O O O O O O Pb Zr Zr Pb O O O O O O Pb Zr Zr Pb O O O O O O Pb Zr Zr Pb O O O O O O Pb Zr Zr Pb O O O O O O Pb Zr Zr Pb O O O", "substrate_atoms": 144, "positions_from_the_learned_potential_A": [[-7.23, 3.69, 7.31], [-9.7, 2.23, 7.3], [-5.48, 3.84, 7.0], [-7.95, 2.08, 7.0], [-4.95, 4.91, 8.61], [-7.41, 1.0, 8.61], [-7.74, 4.82, 8.7], [-5.27, 1.1, 8.7], [-7.31, 3.89, 10.35], [-9.78, 2.03, 10.35], [-5.43, 3.8, 10.3], [-7.9, 2.11, 10.3], [-4.94, 4.88, 11.98], [-7.4, 1.04, 11.98], [-7.71, 4.83, 11.98], [-5.24, 1.09, 11.98], [-7.31, 3.9, 13.64], [-9.78, 2.01, 13.64], [-5.43, 3.78, 13.64], [-7.9, 2.13, 13.64], [-4.94, 4.88, 15.3], [-7.4, 1.04, 15.3], [-7.71, 4.83, 15.3], [-5.24, 1.09, 15.3], [-7.31, 3.9, 16.96], [-9.78, 2.01, 16.96], [-5.43, 3.78, 16.96], [-7.9, 2.13, 16.96], [-4.94, 4.88, 18.62], [-7.4, 1.04, 18.62], [-7.71, 4.83, 18.62], [-5.24, 1.09, 18.62], [-7.31, 3.9, 20.29], [-9.78, 2.01, 20.29], [-5.43, 3.78, 20.29], [-7.9, 2.13, 20.29], [-4.98, 4.87, 21.93], [-7.44, 1.0, 21.97], [-7.75, 4.78, 22.01], [-5.26, 1.08, 21.92], [-7.33, 3.81, 23.66], [-9.81, 1.94, 23.53], [-5.45, 3.77, 23.62], [-7.93, 2.01, 23.73], [-4.66, 4.99, 25.08], [-7.26, 0.83, 25.35], [-7.7, 4.62, 25.41], [-5.29, 1.01, 25.12], [-2.3, 3.69, 7.31], [-4.77, 2.23, 7.3], [-0.55, 3.84, 7.0], [-3.02, 2.08, 7.0], [-0.01, 4.91, 8.61], [-2.48, 1.0, 8.61], [-2.8, 4.82, 8.7], [-0.34, 1.1, 8.7], [-2.38, 3.89, 10.35], [-4.85, 2.03, 10.35], [-0.5, 3.8, 10.3], [-2.96, 2.11, 10.3], [-0.0, 4.88, 11.98], [-2.47, 1.04, 11.98], [-2.77, 4.83, 11.98], [-0.31, 1.09, 11.98], [-2.38, 3.9, 13.64], [-4.84, 2.01, 13.64], [-0.5, 3.78, 13.64], [-2.96, 2.13, 13.64], [-0.0, 4.88, 15.3], [-2.47, 1.04, 15.3], [-2.77, 4.83, 15.3], [-0.31, 1.09, 15.3], [-2.38, 3.9, 16.96], [-4.84, 2.01, 16.96], [-0.5, 3.78, 16.96], [-2.96, 2.13, 16.96], [-0.0, 4.88, 18.62], [-2.47, 1.04, 18.62], [-2.77, 4.83, 18.62], [-0.31, 1.09, 18.62], [-2.38, 3.9, 20.29], [-4.84, 2.01, 20.29], [-0.5, 3.78, 20.29], [-2.96, 2.13, 20.29], [-14.73, 4.88, 21.93], [-2.49, 1.01, 21.94], [-2.83, 4.82, 21.89], [-0.35, 1.05, 21.85], [-2.33, 3.87, 23.45], [-4.85, 2.0, 23.59], [-0.47, 3.74, 23.53], [-2.96, 2.13, 23.63], [-0.32, 4.88, 25.27], [-2.32, 1.06, 25.31], [-2.57, 4.93, 25.01], [-0.23, 0.94, 24.98], [-12.17, 3.69, 7.31], [-14.64, 2.23, 7.3], [-10.42, 3.84, 7.0], [-12.88, 2.08, 7.0], [-9.88, 4.91, 8.61], [-12.35, 1.0, 8.61], [-12.67, 4.82, 8.7], [-10.2, 1.1, 8.7], [-12.25, 3.89, 10.35], [-14.71, 2.03, 10.35], [-10.36, 3.8, 10.3], [-12.83, 2.11, 10.3], [-9.87, 4.88, 11.98], [-12.34, 1.04, 11.98], [-12.64, 4.83, 11.98], [-10.18, 1.09, 11.98], [-12.24, 3.9, 13.64], [-14.71, 2.01, 13.64], [-10.36, 3.78, 13.64], [-12.83, 2.13, 13.64], [-9.87, 4.88, 15.3], [-12.34, 1.04, 15.3], [-12.64, 4.83, 15.3], [-10.18, 1.09, 15.3], [-12.24, 3.9, 16.96], [-14.71, 2.01, 16.96], [-10.36, 3.78, 16.96], [-12.83, 2.13, 16.96], [-9.87, 4.88, 18.62], [-12.34, 1.04, 18.62], [-12.64, 4.83, 18.62], [-10.18, 1.09, 18.62], [-12.24, 3.9, 20.29], [-14.71, 2.01, 20.29], [-10.36, 3.78, 20.29], [-12.83, 2.13, 20.29], [-9.94, 4.82, 22.05], [-12.28, 1.01, 21.91], [-12.57, 4.8, 22.03], [-10.13, 1.05, 21.87], [-12.3, 3.78, 23.73], [-14.72, 1.98, 23.45], [-10.39, 3.72, 23.83], [-12.85, 2.03, 23.55], [-9.92, 4.93, 25.52], [-12.73, 0.74, 25.15], [-12.92, 4.49, 25.46], [-10.47, 0.8, 24.84], [-4.79, 0.93, 46.76], [-12.48, 5.71, 46.41], [-14.71, 3.55, 45.4], [-6.91, 0.94, 46.03], [-11.07, 0.36, 45.18], [-3.76, 0.51, 45.19], [-14.6, 5.69, 45.97], [-7.16, 2.97, 45.15], [-9.96, 2.0, 45.13], [-9.8, 4.9, 44.67], [-2.54, 1.89, 44.52], [-2.74, 4.78, 44.77], [-5.46, 0.37, 44.1], [-12.85, 3.25, 43.92], [-8.84, 3.27, 43.99], [-1.38, 3.42, 43.97], [-5.43, 3.58, 43.71], [-12.34, 0.84, 43.7], [-0.21, 5.23, 43.3], [-14.65, 2.3, 42.9], [-7.89, 1.66, 42.75], [-7.38, 4.53, 42.77], [-10.25, 3.08, 42.34], [-2.48, 0.06, 42.08], [-6.34, 0.46, 42.15], [-13.73, 0.42, 42.19], [-9.92, 0.75, 42.05], [-2.34, 3.64, 42.01], [-4.83, 4.98, 41.54], [-5.07, 2.02, 41.57], [-12.62, 4.82, 41.33], [-12.7, 1.88, 40.96], [-0.45, 0.59, 40.73], [-7.65, 3.7, 40.54], [-3.86, 3.33, 40.54], [-11.26, 3.47, 40.53], [-0.1, 3.08, 40.54], [-7.29, 0.16, 40.33], [-9.98, 1.75, 39.97], [-9.76, 4.7, 39.84], [-2.86, 5.06, 39.55], [-2.65, 2.1, 39.42], [-5.33, 3.69, 39.06], [-12.5, 0.77, 38.86], [-1.35, 0.38, 38.86], [-8.75, 0.52, 38.85], [-4.95, 0.15, 38.86], [-12.17, 3.26, 38.66], [-14.68, 1.91, 38.34], [-0.02, 4.88, 38.17], [-7.61, 1.92, 37.89], [-7.75, 4.87, 37.73], [-10.27, 0.28, 37.42], [-2.61, 3.11, 37.23], [-13.67, 3.47, 37.21], [-6.27, 3.33, 37.22], [-9.95, 3.74, 37.2], [-2.29, 0.75, 37.01], [-4.99, 5.06, 36.65], [-4.77, 2.11, 36.5], [-12.67, 1.74, 36.25], [-12.45, 4.71, 36.1], [-0.34, 3.1, 35.74], [-7.46, 0.11, 35.55], [-11.15, 0.52, 35.53], [-3.76, 0.38, 35.53], [-14.8, 0.73, 35.52], [-7.16, 3.57, 35.33], [-9.68, 4.9, 35.01], [-9.83, 1.94, 34.86], [-2.61, 4.88, 34.57], [-2.76, 1.95, 34.42], [-5.26, 0.59, 34.09], [-12.46, 3.7, 33.89], [-8.68, 3.33, 33.9], [-1.28, 3.47, 33.89], [-4.91, 3.08, 33.89], [-12.1, 0.16, 33.69], [-14.79, 1.75, 33.32], [-14.57, 4.7, 33.2], [-7.67, 5.06, 32.91], [-7.46, 2.1, 32.78], [-10.15, 3.69, 32.42], [-2.51, 0.77, 32.21], [-6.16, 0.38, 32.22], [-13.57, 0.52, 32.2], [-9.76, 0.15, 32.21], [-2.14, 3.31, 32.0], [-4.67, 1.9, 31.78], [-4.93, 4.82, 31.45], [-12.43, 1.93, 31.24], [-12.54, 4.82, 31.24], [-0.16, 0.17, 30.59], [-7.16, 3.2, 30.62], [-3.72, 3.41, 30.52], [-11.07, 3.37, 30.6], [-14.76, 3.73, 30.74], [-7.16, 0.8, 30.37], [-9.91, 5.13, 30.06], [-9.8, 2.03, 29.67], [-2.66, 1.64, 29.84], [-2.59, 4.72, 29.36], [-5.19, 2.9, 29.16], [-11.98, 0.27, 29.04], [-1.19, 0.58, 28.76], [-8.6, 0.42, 28.94], [-4.6, 0.69, 28.65], [-12.2, 3.81, 28.76], [-0.26, 4.88, 27.51], [-0.05, 2.14, 28.27], [-7.55, 4.65, 28.44], [-7.59, 1.66, 27.29], [-10.04, 0.06, 27.46], [-2.6, 3.68, 27.29], [-13.48, 3.39, 27.35], [-6.78, 3.59, 27.06], [-10.23, 2.15, 26.62], [-2.65, 0.9, 27.31], [-4.91, 4.19, 26.85], [-12.46, 1.71, 26.86]], "relaxed_positions_A": [[-7.23, 3.69, 7.31], [-9.7, 2.23, 7.3], [-5.48, 3.84, 7.0], [-7.95, 2.08, 7.0], [-4.95, 4.91, 8.61], [-7.41, 1.0, 8.61], [-7.74, 4.82, 8.7], [-5.27, 1.1, 8.7], [-7.31, 3.89, 10.35], [-9.78, 2.03, 10.35], [-5.43, 3.8, 10.3], [-7.9, 2.11, 10.3], [-4.94, 4.88, 11.98], [-7.4, 1.04, 11.98], [-7.71, 4.83, 11.98], [-5.24, 1.09, 11.98], [-7.31, 3.9, 13.64], [-9.78, 2.01, 13.64], [-5.43, 3.78, 13.64], [-7.9, 2.13, 13.64], [-4.94, 4.88, 15.3], [-7.4, 1.04, 15.3], [-7.71, 4.83, 15.3], [-5.24, 1.09, 15.3], [-7.31, 3.9, 16.96], [-9.78, 2.01, 16.96], [-5.43, 3.78, 16.96], [-7.9, 2.13, 16.96], [-4.94, 4.88, 18.62], [-7.4, 1.04, 18.62], [-7.71, 4.83, 18.62], [-5.24, 1.09, 18.62], [-7.31, 3.9, 20.29], [-9.78, 2.01, 20.29], [-5.43, 3.78, 20.29], [-7.9, 2.13, 20.29], [-4.98, 4.87, 21.94], [-7.44, 1.01, 21.97], [-7.76, 4.78, 22.01], [-5.27, 1.07, 21.91], [-7.32, 3.8, 23.65], [-9.81, 1.94, 23.52], [-5.45, 3.76, 23.61], [-7.93, 2.01, 23.73], [-4.67, 4.97, 25.08], [-7.27, 0.83, 25.35], [-7.7, 4.62, 25.42], [-5.3, 0.98, 25.08], [-2.3, 3.69, 7.31], [-4.77, 2.23, 7.3], [-0.55, 3.84, 7.0], [-3.02, 2.08, 7.0], [-0.01, 4.91, 8.61], [-2.48, 1.0, 8.61], [-2.8, 4.82, 8.7], [-0.34, 1.1, 8.7], [-2.38, 3.89, 10.35], [-4.85, 2.03, 10.35], [-0.5, 3.8, 10.3], [-2.96, 2.11, 10.3], [-0.0, 4.88, 11.98], [-2.47, 1.04, 11.98], [-2.77, 4.83, 11.98], [-0.31, 1.09, 11.98], [-2.38, 3.9, 13.64], [-4.84, 2.01, 13.64], [-0.5, 3.78, 13.64], [-2.96, 2.13, 13.64], [-0.0, 4.88, 15.3], [-2.47, 1.04, 15.3], [-2.77, 4.83, 15.3], [-0.31, 1.09, 15.3], [-2.38, 3.9, 16.96], [-4.84, 2.01, 16.96], [-0.5, 3.78, 16.96], [-2.96, 2.13, 16.96], [-0.0, 4.88, 18.62], [-2.47, 1.04, 18.62], [-2.77, 4.83, 18.62], [-0.31, 1.09, 18.62], [-2.38, 3.9, 20.29], [-4.84, 2.01, 20.29], [-0.5, 3.78, 20.29], [-2.96, 2.13, 20.29], [-14.75, 4.87, 21.95], [-2.49, 1.01, 21.94], [-2.83, 4.82, 21.89], [-0.35, 1.04, 21.85], [-2.34, 3.87, 23.45], [-4.85, 1.99, 23.57], [-0.48, 3.73, 23.55], [-2.96, 2.13, 23.63], [-0.33, 4.87, 25.29], [-2.34, 1.06, 25.3], [-2.58, 4.94, 25.01], [-0.25, 0.91, 24.97], [-12.17, 3.69, 7.31], [-14.64, 2.23, 7.3], [-10.42, 3.84, 7.0], [-12.88, 2.08, 7.0], [-9.88, 4.91, 8.61], [-12.35, 1.0, 8.61], [-12.67, 4.82, 8.7], [-10.2, 1.1, 8.7], [-12.25, 3.89, 10.35], [-14.71, 2.03, 10.35], [-10.36, 3.8, 10.3], [-12.83, 2.11, 10.3], [-9.87, 4.88, 11.98], [-12.34, 1.04, 11.98], [-12.64, 4.83, 11.98], [-10.18, 1.09, 11.98], [-12.24, 3.9, 13.64], [-14.71, 2.01, 13.64], [-10.36, 3.78, 13.64], [-12.83, 2.13, 13.64], [-9.87, 4.88, 15.3], [-12.34, 1.04, 15.3], [-12.64, 4.83, 15.3], [-10.18, 1.09, 15.3], [-12.24, 3.9, 16.96], [-14.71, 2.01, 16.96], [-10.36, 3.78, 16.96], [-12.83, 2.13, 16.96], [-9.87, 4.88, 18.62], [-12.34, 1.04, 18.62], [-12.64, 4.83, 18.62], [-10.18, 1.09, 18.62], [-12.24, 3.9, 20.29], [-14.71, 2.01, 20.29], [-10.36, 3.78, 20.29], [-12.83, 2.13, 20.29], [-9.94, 4.82, 22.06], [-12.29, 1.01, 21.91], [-12.58, 4.8, 22.03], [-10.15, 1.05, 21.87], [-12.3, 3.78, 23.73], [-14.72, 1.97, 23.45], [-10.39, 3.72, 23.83], [-12.86, 2.03, 23.56], [-9.92, 4.91, 25.53], [-12.72, 0.73, 25.16], [-12.93, 4.49, 25.47], [-10.45, 0.79, 24.84], [-4.79, 0.93, 46.77], [-12.48, 5.72, 46.42], [-14.72, 3.55, 45.4], [-6.91, 0.95, 46.04], [-11.08, 0.37, 45.19], [-3.77, 0.52, 45.2], [-14.61, 5.69, 45.98], [-7.16, 2.97, 45.16], [-9.97, 2.01, 45.14], [-9.8, 4.91, 44.67], [-2.54, 1.89, 44.52], [-2.74, 4.78, 44.78], [-5.46, 0.37, 44.1], [-12.86, 3.26, 43.92], [-8.84, 3.27, 43.99], [-1.38, 3.43, 43.97], [-5.43, 3.58, 43.72], [-12.34, 0.84, 43.7], [-0.21, 5.24, 43.31], [-14.66, 2.31, 42.91], [-7.89, 1.66, 42.76], [-7.38, 4.54, 42.78], [-10.25, 3.08, 42.35], [-2.48, 0.06, 42.08], [-6.34, 0.47, 42.15], [-13.74, 0.43, 42.2], [-9.92, 0.76, 42.06], [-2.35, 3.64, 42.02], [-4.84, 4.98, 41.55], [-5.07, 2.02, 41.58], [-12.62, 4.83, 41.34], [-12.7, 1.89, 40.97], [-0.45, 0.59, 40.74], [-7.65, 3.71, 40.54], [-3.87, 3.34, 40.55], [-11.27, 3.47, 40.54], [-0.1, 3.08, 40.54], [-7.29, 0.16, 40.34], [-9.98, 1.75, 39.97], [-9.76, 4.71, 39.85], [-2.86, 5.07, 39.56], [-2.66, 2.1, 39.43], [-5.34, 3.7, 39.07], [-12.51, 0.78, 38.86], [-1.35, 0.38, 38.87], [-8.76, 0.52, 38.85], [-4.96, 0.15, 38.86], [-12.17, 3.26, 38.67], [-14.68, 1.92, 38.34], [-0.02, 4.89, 38.17], [-7.61, 1.93, 37.89], [-7.75, 4.87, 37.74], [-10.28, 0.28, 37.42], [-2.62, 3.12, 37.23], [-13.67, 3.48, 37.22], [-6.28, 3.34, 37.22], [-9.95, 3.75, 37.2], [-2.29, 0.75, 37.01], [-4.99, 5.07, 36.65], [-4.77, 2.12, 36.5], [-12.67, 1.74, 36.25], [-12.45, 4.71, 36.11], [-0.34, 3.11, 35.75], [-7.47, 0.11, 35.56], [-11.16, 0.52, 35.54], [-3.76, 0.38, 35.54], [-14.8, 0.73, 35.53], [-7.17, 3.58, 35.34], [-9.69, 4.91, 35.01], [-9.83, 1.94, 34.87], [-2.61, 4.89, 34.58], [-2.76, 1.95, 34.42], [-5.26, 0.59, 34.09], [-12.47, 3.71, 33.9], [-8.68, 3.34, 33.9], [-1.28, 3.47, 33.89], [-4.91, 3.08, 33.9], [-12.1, 0.16, 33.69], [-14.79, 1.75, 33.33], [-14.57, 4.71, 33.2], [-7.67, 5.07, 32.91], [-7.47, 2.1, 32.78], [-10.15, 3.7, 32.42], [-2.52, 0.78, 32.22], [-6.16, 0.38, 32.22], [-13.57, 0.52, 32.21], [-9.77, 0.15, 32.22], [-2.14, 3.31, 32.01], [-4.68, 1.91, 31.8], [-4.93, 4.83, 31.47], [-12.43, 1.94, 31.25], [-12.54, 4.83, 31.26], [-0.16, 0.18, 30.59], [-7.15, 3.21, 30.62], [-3.72, 3.41, 30.53], [-11.07, 3.37, 30.6], [-14.76, 3.73, 30.73], [-7.16, 0.8, 30.38], [-9.9, 5.14, 30.07], [-9.81, 2.02, 29.68], [-2.66, 1.64, 29.85], [-2.59, 4.72, 29.38], [-5.18, 2.9, 29.19], [-11.97, 0.28, 29.07], [-1.17, 0.57, 28.75], [-8.59, 0.42, 28.94], [-4.57, 0.67, 28.71], [-12.2, 3.82, 28.78], [-0.26, 4.88, 27.52], [-0.06, 2.15, 28.26], [-7.55, 4.64, 28.47], [-7.59, 1.66, 27.28], [-10.04, 0.05, 27.47], [-2.61, 3.67, 27.31], [-13.47, 3.4, 27.35], [-6.79, 3.59, 27.07], [-10.24, 2.14, 26.61], [-2.64, 0.87, 27.32], [-4.92, 4.17, 26.86], [-12.47, 1.7, 26.86]], "largest_force_eV_per_A": 0.024}, "notes_on_the_results": {"warnings": ["Alone, the slab of ScAlN₂ has states deep in its gap, as a face that isn't fully reconstructed does. Its bare levels, the dipole and the work may therefore be far from a real surface's, and so may the line-up where the crystals hardly bond.", "PbZrO₃'s bare levels, and so the dipole, are those of its partly filled plane, and may be far from a real surface's. So may the line-up, where the crystals hardly bond.", "The joined cell has rearranged, moving an atom of Pb in PbZrO₃ by 1.3 Å, and another search could end elsewhere."]}, "run_times": ["structure search with the learned potential PET-MAD and D3 (264 atoms): 768 s on 16 vCPUs (AMD EPYC).", "r²SCAN+rVV10 potentials and edges of a bulk crystal in our DFT code, 2 runs (8 to 40 atoms): 4 to 16 s each on 16 vCPUs (AMD EPYC, Intel Xeon).", "HSE06 band edges of a bulk crystal in our DFT code (8 atoms): 5 s on 16 vCPUs (AMD EPYC).", "HSE06 band edges of a bulk crystal in our DFT code (40 atoms): 50 s on 60 vCPUs (AMD EPYC).", "r²SCAN+rVV10 relaxation of a slab in our DFT code, 5 runs (120 to 264 atoms): 129 to 1,804 s each on 16 vCPUs (AMD EPYC, Intel Xeon).", "r²SCAN+rVV10 single point of a slab in our DFT code, 5 runs (120 to 264 atoms): 54 to 507 s each on 16 vCPUs (AMD EPYC, Intel Xeon)."]}